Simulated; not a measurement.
{"formula": "GaV2S4", "space_group": "Imm2", "property": "magnetic ordering temperature, exchange couplings and magnons", "method": {"name": "r²SCAN linear response, with a classical Monte Carlo", "program": "The DFT code and UppASD 6.0.2"}, "notes": ["The spins are turned slightly, with all the electrons free to relax, and the energy is mapped on E = −Σ J e·e over pairs of unit vectors, so a positive J favours parallel spins.", "The model leaves out anisotropy, which can hold a collinear order against a small gain.", "The Curie–Weiss temperature is much rougher than an ordering temperature, and can have the wrong sign where couplings compete.", "A coupling's neighbours are the number of such pairs that an atom of its first site has, on average.", "The remaining notes are on the crystal's structure and ground state.", "r²SCAN can give a metal moments that are too large, or that the real one lacks, and can choose the wrong order."], "caution": "Some of these results are doubtful; see the notes after them.", "values": {"neel_temperature_K": null, "mean_field_temperature_K": null, "curie_weiss_temperature_K": -189, "model_keeps_the_order": false, "magnon_bandwidth_meV": null, "mean_spins_with_what_they_induce_μB": {"V": 0.67}, "chief_couplings": [{"pair": "V–V", "distance_Å": 3.22, "neighbours": 3, "spins": "67% opposed", "J_meV": -24.6}, {"pair": "V–V", "distance_Å": 3.22, "neighbours": 2, "spins": "parallel", "J_meV": 15.7}, {"pair": "V–V", "distance_Å": 3.22, "neighbours": 1, "spins": "parallel", "J_meV": 2.9}, {"pair": "V–V", "distance_Å": 5.58, "neighbours": 1, "spins": "opposed", "J_meV": -10.5}, {"pair": "V–V", "distance_Å": 5.58, "neighbours": 5, "spins": "60% opposed", "J_meV": -3.3}, {"pair": "V–V", "distance_Å": 6.44, "neighbours": 4, "spins": "opposed", "J_meV": 2.3}, {"pair": "V–V", "distance_Å": 6.44, "neighbours": 1, "spins": "parallel", "J_meV": 1.1}, {"pair": "V–V", "distance_Å": 6.44, "neighbours": 1, "spins": "parallel", "J_meV": 0.3}, {"pair": "V–V", "distance_Å": 8.05, "neighbours": 4, "spins": "half opposed", "J_meV": 0.26}, {"pair": "V–V", "distance_Å": 8.05, "neighbours": 2, "spins": "parallel", "J_meV": -0.16}, {"pair": "V–V", "distance_Å": 8.05, "neighbours": 2, "spins": "opposed", "J_meV": -0.07}, {"pair": "V–V", "distance_Å": 9.67, "neighbours": 6, "spins": "33% opposed", "J_meV": {"from": -0.4, "to": 1.5}}]}, "structure": {"cell": {"a": 3.221, "b": 14.746, "c": 5.581}, "sites": [["Ga", "2a", 0, 0, 0], ["V", "4d", 0, 0.2506, 0.0258], ["S", "4d", 0, 0.1507, 0.6936], ["S", "4d", 0, 0.3488, 0.6925]], "relaxed_in": "r²SCAN", "starting_structure": "a guess, made by putting other elements into a structure that a learned potential had relaxed, and scaling its cell"}, "ground_state": {"method": "r²SCAN", "program": "dft", "energy_above_hull_meV_per_atom": 239, "magnetic_order": "antiferromagnetic", "kind_of_order_is_decided_in_this_method": null}, "notes_on_the_results": {"notes": ["In this calculation it is a metal.", "All of one atom's couplings add up to: V +62.2 meV. In such a sum each counts as positive where it favours this order. The model fades them out between 12 and 24 Å, and each sum is of the faded ones, though the chief couplings are given whole. Pairs that the crystal's symmetry relates have different couplings in this order, which no Heisenberg model on a rigid lattice would give. One cause may be that the order strains the cell, so that the pairs' lengths differ from those listed by up to 0.05 Å. The couplings are therefore averaged, and then add up to: V −13.9 meV. In the model, parallel spins lie 19 meV per spin above this order, with the structure held.", "Cooled in UppASD, the model ends in another collinear order, 29 meV per spin below this order. In that state the V–V pairs at 3.22 Å that are parallel in this order have a mean cosine of −0.50, and the V–V pairs at 6.44 Å that are opposed in this order have a mean cosine of +1.00. That is for the averaged couplings. With those that were calculated, a small turn lowers this order's energy markedly, so a canted state or another order may lie lower.", "In a classical Monte Carlo (UppASD) the cooled state orders at 93 K, against 173 K in mean field. Since that state isn't the collinear order that was calculated, neither of its temperatures is given as a value. Couplings from small turns may not hold so far from the calculated order, so they suggest only that turning some spins would lower it. In one direction its order has next to no stiffness, since its layers or chains are hardly coupled or since couplings cancel, and a lone layer or chain of such spins never quite orders. So the Monte Carlo's figure is only an estimate: the temperature at which the order spreads across the finite sample that was simulated, or across one of its layers. Whether and where the real crystal orders would depend on its anisotropy and on quantum fluctuations, which are left out.", "The response is on a k-mesh of 400 points, with a smearing of 0.1 eV.", "A metal's distant couplings converge slowly. In our test on 142 metals of up to 16 atoms, by the force theorem, a k-mesh 1.5 times as fine, with the couplings faded out by 36 Å, changed the mean-field temperature by a median 1%. It changed those stiffnesses and magnon speeds that we would give as values by a median 3%, and one in ten by over 14%, and it reversed the order's stability against small turns in 9 of the metals.", "The remaining notes are on the crystal's structure and ground state.", "Whether the kind of order is decided isn't given, since it didn't pass our checks.", "In its magnetic order, a distortion shifts atoms by up to 0.03 Å, which is averaged out in the structure that is given.", "The ground state's bands, in r²SCAN, touch or overlap only slightly, and that functional can close a real gap."]}, "run_times": {"this_property": ["r²SCAN single point (14 atoms, 60 k-points, spin-polarised, light settings): 14 s on 4 vCPUs (AMD EPYC).", "r²SCAN single point with exchange couplings (14 atoms, 400 k-points, spin-polarised): 20 min on 16 vCPUs (Intel Xeon).", "UppASD, classical Heisenberg Monte Carlo temperature scan with the model's ground state (4 spins and 1,752 couplings per cell, supercells of some thousands of spins): 8.4 min on 2 vCPUs (AMD EPYC).", "Together these used 5.6 vCPU-hours."]}}